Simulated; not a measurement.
{"property": "cleavage with guests", "host": "Rh", "host_structure": "fcc", "plane": "(1 1 1)", "guest": "Li on Rh sites", "coverage": "4.0 per nm², which is 1 in 4 of the plane's own cells", "series": ["The cleavage of fcc Rh on (1 1 1), with guests on Rh sites, 1 in 4 cells", "The cleavage of fcc Rh on (1 1 1), with Li on Rh sites"], "definition": "The guests lie in an ordered sheet at the cut. The work of separation is the energy to part the crystal at a cut, per unit area, and so is the sum of the two new faces' energies. The rigid one moves the two sides apart with no atom relaxed, and the traction is its slope with the opening. The relaxed work's change for each guest is the guest's energy on the new face less that in the crystal, which is the segregation energy in Rice and Wang's theory of embrittlement. A negative one weakens the crystal. The number of guests is fixed, as in a fast fracture, and every cell is neutral. The relaxed work takes them from their lowest form in the crystal to their lowest on a face, and the rigid one parts the crystal as it has relaxed around them. The rigid values are those of one cut. The cut one layer further along, or one that leaves the guests on the other half, can be weaker. Other defects of the same atoms in the crystal, such as an interstitial guest beside a vacancy, weren't searched, and may be lower. The z axis is the plane's normal, so a slab's upper face is (1 1 1).", "method": "r²SCAN in VASP 6.6.1 (a patched build), on 28 sites that are 15.4 Å thick, in a cell of 5.37 × 5.37 Å at 60°, with about 12.5 Å of vacuum once they're apart. The learned potential PET-MAD ranked the plane's cuts, of which r²SCAN's lowest was taken, and searched the clean faces for a reconstruction in this cell. It then relaxed the guest from the faces' outermost Rh sites, and from each sort of Rh site in the crystal, in 22 relaxations. r²SCAN relaxed the lowest forms, and every value and structure here is DFT's. In the crystal the plane's lattice and the cell's lean were held, and its height relaxed on the coarser mesh, so the traction at no opening isn't quite zero. The guest was given no moment of its own in its relaxations. In the guest's relaxations, the host's own atoms were given moments only on a face whose clean form has some. Proposed forms in which a layer peels off, or a whole dense plane of a clean face slides onto other sites, were left out, since in a metastable crystal they begin another phase. The slab's middle, with 4 of its atoms, was held as in the crystal. The rest was relaxed on 25 k-points, and the energy is on 75 k-points, with Methfessel–Paxton smearing of 0.16 eV and, where its faces differ, a dipole correction. A relaxation had that only if the slab has a gap and its two vacuum levels differ by over 1 eV. The closed cell has the same points in the plane, and its cut was opened by lengthening its third vector, with fewer points along that as it opens, which can move the curve's tail by up to 3% of the work. All values are from plane waves to 600 eV and the PAW datasets Rh_sv_GW and Li_sv_GW. Stresses were corrected for the basis's Pulay stress. Moments, parallel on each face, were tried on any d elements among the atoms that lose bonds. A magnetic state is given if it's over 4 meV lower, so where moments are just setting in, a traction can be too high by a few per cent of the peak. PBEsol, RPBE and r²SCAN+rVV10 repeated the key energies, and the traction at r²SCAN's peak, as single points on its structures, strained to their own lattices, but for r²SCAN+rVV10, which is on r²SCAN's. The other functionals had the starting moments of r²SCAN's magnetic states, and tried no others. Bader's charges are from critic2. Neighbours are listed out to 3.28 Å, or to 1.22 times the nearest one's distance if that is more, and gaps are those on the k-mesh. There is no spin–orbit coupling, zero-point motion or temperature.", "known_errors": "On the cases calculated so far, the main method missed its check against published measurements, most of them taken from abstracts or at second hand: against solutes' measured enthalpies of segregation to elements' surfaces, the sign was right in 63 of 69. The size was off by 85% (0.33 eV) at the median of 30, and typically 1.7 times the measured one, and the order was right in 87% of the pairs whose measurements differ by over 30%. In a few tests, a finer k-mesh, a thicker slab or single points in a second code, our DFT code, moved a guest's change in the relaxed work by about 0.01 eV, or under 1% of its cell's work. A harder search of 9 random cases moved none by over 0.01 eV. Those forms are included, but a face, or a guest on a site, may have a lower one too. The changes in the rigid work and the traction depend far more on the guest's form, and on how it lies to the cut: with N in AlN, two equally low forms give the first as 0.0 and −1.0 eV. ", "doubts": ["Some of these results are doubtful; see the notes after them."], "change_in_the_relaxed_work_eV_per_guest": {"r2SCAN": -0.36, "PBEsol": -0.45, "RPBE": -0.31, "r2SCAN+rVV10": -0.49}, "agreement_on_that_change": "The methods agree on the sign. They span 0.18 eV, or 45% of their mean size.", "change_in_the_relaxed_work_percent": {"r2SCAN": -5.1, "PBEsol": -5.9, "RPBE": -5.3, "r2SCAN+rVV10": -5.9}, "change_in_the_rigid_work_eV_per_guest": {"r2SCAN": -0.29, "PBEsol": -0.37, "RPBE": -0.26, "r2SCAN+rVV10": -0.41}, "change_in_the_peak_traction_percent": {"r2SCAN": -7.6, "PBEsol": -9.1, "RPBE": -9.0, "r2SCAN+rVV10": -8.0}, "agreement_on_the_traction's_change": "The methods agree on the sign. They span 1.5 percentage points, or 18% of their mean size.", "relaxed_work_of_separation_J_per_m2": {"with_guests": {"r2SCAN": 4.31, "PBEsol": 4.62, "RPBE": 3.46, "r2SCAN+rVV10": 5.01}, "clean": {"r2SCAN": 4.54, "PBEsol": 4.91, "RPBE": 3.65, "r2SCAN+rVV10": 5.32}}, "peak_traction_GPa": {"with_guests": {"r2SCAN": 31.9, "PBEsol": 34.4, "RPBE": 27.1, "r2SCAN+rVV10": 34.1}, "clean": {"r2SCAN": 34.5, "PBEsol": 37.8, "RPBE": 29.8, "r2SCAN+rVV10": 37.1}}, "cut": {"bonds_broken_in_the_cell": "12 Rh–Rh of 2.69 Å", "outermost_atoms": "4 Rh on both faces", "gap_between_its_atomic_planes_ang": 2.19}, "perfect_crystal_r2SCAN": {"space_group": "Fm-3m (225)", "conventional_cell_to_which_the_indices_refer": {"a_ang": 3.8}, "atoms": [{"element": "Rh", "neighbours_ang": "12 Rh at 2.687", "bader_charge_e": 0.0}]}, "guest_in_the_crystal_r2SCAN": {"distance_from_the_cut's_middle_ang": 1.09, "neighbours_ang": "6 Rh at 2.677, 6 Rh at 2.687", "bader_charge_e": 0.85, "expansion_along_the_normal_ang": -0.02, "starts_on_the_coarser_mesh": [{"start": "one of the search's", "ended": "as the one given"}], "structure": {"cell_ang": [[5.374, 0.0, 0.0], [2.687, 4.654, 0.0], [-2.687, -1.551, 15.343]], "atoms_ang": ["Rh 1.344 0.776 1.062", "Rh 2.688 1.552 3.277", "Rh 4.031 2.327 5.477", "Rh 5.375 3.103 7.675", "Rh 6.718 3.879 9.851", "Rh 8.058 4.653 12.068", "Rh 2.684 3.105 1.083", "Rh 4.031 3.878 3.277", "Rh 5.375 4.654 5.476", "Rh 6.718 5.429 7.675", "Rh 8.062 6.205 9.874", "Rh 9.405 6.985 12.068", "Rh 10.749 7.757 14.247", "Rh 4.031 0.772 1.083", "Rh 5.374 1.552 3.277", "Rh 6.718 2.328 5.476", "Rh 8.060 3.103 7.675", "Rh 9.405 3.879 9.874", "Rh 10.752 4.653 12.068", "Rh 12.092 5.430 14.247", "Rh 5.377 3.105 1.083", "Rh 6.718 3.879 3.300", "Rh 8.060 4.654 5.476", "Rh 9.405 5.430 7.674", "Rh 10.748 6.205 9.874", "Rh 12.092 6.981 12.089", "Rh 13.436 7.757 14.247", "Li 9.405 5.430 14.247"]}}, "guest_on_a_face_r2SCAN": {"face": "upper", "height_over_the_host's_outermost_atom_ang": 0.27, "neighbours_ang": "6 Rh at 2.701, 3 Rh at 2.834", "bader_charge_e": 0.86, "work_function_eV": {"upper_face": 4.6, "lower_face": 5.15}, "starts_on_the_coarser_mesh": [{"start": "one of the search's", "ended": "as the one given"}], "structure": {"cell_ang": [[5.374, 0.0, 0.0], [2.687, 4.654, 0.0], [0.0, 0.0, 25.7]], "atoms_ang": ["Rh 1.344 0.775 6.288", "Rh 2.689 1.552 8.438", "Rh 4.031 2.327 10.624", "Rh 5.374 3.102 12.832", "Rh 6.718 3.878 14.999", "Rh 8.071 4.659 17.230", "Rh 2.688 3.102 6.288", "Rh 4.031 3.876 8.438", "Rh 5.373 4.655 10.613", "Rh 6.718 5.430 12.832", "Rh 8.064 6.204 15.050", "Rh 9.405 6.971 17.230", "Rh 10.747 7.758 19.340", "Rh 4.031 0.777 6.288", "Rh 5.373 1.552 8.438", "Rh 6.718 2.325 10.613", "Rh 8.062 3.102 12.832", "Rh 9.405 3.881 15.050", "Rh 10.740 4.659 17.230", "Rh 12.092 5.428 19.340", "Rh 5.373 3.102 6.288", "Rh 6.718 3.878 8.434", "Rh 8.063 4.655 10.613", "Rh 9.405 5.430 12.832", "Rh 10.746 6.204 15.050", "Rh 12.092 6.981 17.224", "Rh 13.437 7.758 19.340", "Li 9.405 5.430 19.609"]}}, "clean_slab_r2SCAN": {"work_function_eV": 5.12, "largest_move_from_the_crystal's_sites_ang": 0.05}, "rigid_opening_with_guests_r2SCAN": {"columns": ["opening_ang", "energy_J_per_m2", "traction_GPa", "largest_moment_muB"], "rows": ["0 | 0.0 | 0.35 | –", "0.25 | 0.395 | 26.5 | –", "0.45 | 0.991 | 31.7 | –", "0.49 | 1.119 | 31.9 | –", "0.65 | 1.621 | 30.5 | –", "0.9 | 2.327 | 25.6 | –", "1.4 | 3.33 | 14.9 | –", "2.2 | 4.065 | 5.11 | 0.42", "apart | 4.41 | – | 0.41"]}, "rigid_opening_clean_r2SCAN": {"columns": ["opening_ang", "energy_J_per_m2", "traction_GPa"], "rows": ["0 | 0.0 | 0.17", "0.25 | 0.437 | 29.2", "0.45 | 1.093 | 34.5", "0.65 | 1.77 | 32.6", "0.9 | 2.513 | 26.8", "1.4 | 3.545 | 15.1", "2.2 | 4.276 | 4.88", "apart | 4.594 | –"]}, "notes_on_the_results": {"doubts": ["From either of two starts, a single point for PBEsol's value kept under half the moments of the state that it repeats, so it may be another magnetic state's.", "From either of two starts, a single point for RPBE's value kept under half the moments of the state that it repeats, so it may be another magnetic state's.", "r²SCAN gave the host's atoms at the faces moments of up to 0.41 μB, though the crystal isn't a magnet. It tends to overstate metals' magnetism."]}, "run_times": ["r²SCAN relaxation of the crystal, in VASP (1 atoms): 168 s on 16 vCPUs (AMD EPYC).", "a search of cuts and their faces on the learned potential PET-MAD (7 atoms): 60 s on 16 vCPUs (Intel Xeon).", "r²SCAN relaxation of a slab, in VASP (7 atoms): 399 s on 16 vCPUs (AMD EPYC).", "r²SCAN trial of moments, in VASP (7 atoms): 632 s on 16 vCPUs (AMD EPYC).", "r²SCAN relaxation of a slab, from a shake, in VASP (7 atoms): 745 s on 16 vCPUs (AMD EPYC).", "a search of faces in a wider cell on the learned potential PET-MAD (28 atoms): 215 s on 16 vCPUs (AMD EPYC).", "r²SCAN relaxation of a slab, in VASP, 2 runs (28 atoms): 482 to 974 s each on 32 vCPUs (AMD EPYC).", "r²SCAN trial of moments, in VASP (28 atoms): 1,344 s on 32 vCPUs (AMD EPYC).", "r²SCAN relaxation of a slab, from a shake, in VASP (28 atoms): 6,677 s on 32 vCPUs (AMD EPYC).", "a search of a guest's sites on the learned potential PET-MAD (28 atoms): 55 s on 16 vCPUs (AMD EPYC).", "r²SCAN single point of the closed cell, in VASP, 3 runs (28 atoms): 384 to 1,173 s each on 32 vCPUs (AMD EPYC, Intel Xeon).", "r²SCAN single point of a slab, in VASP, 4 runs (28 atoms): 1,616 to 5,236 s each on 32 vCPUs (AMD EPYC, Intel Xeon).", "r²SCAN single point of a partly opened cut, in VASP, 13 runs (28 atoms): 842 to 5,382 s each on 32 vCPUs (AMD EPYC, Intel Xeon).", "PBEsol relaxation of the crystal, in VASP (1 atoms): 27 s on 16 vCPUs (AMD EPYC).", "PBEsol single point of the closed cell, in VASP, 2 runs (28 atoms): 501 to 666 s each on 32 vCPUs (AMD EPYC).", "PBEsol single point of a slab, in VASP, 5 runs (28 atoms): 475 to 2,682 s each on 32 vCPUs (AMD EPYC).", "PBEsol single point of a partly opened cut, in VASP, 2 runs (28 atoms): 504 to 564 s each on 32 vCPUs (AMD EPYC).", "RPBE relaxation of the crystal, in VASP (1 atoms): 35 s on 16 vCPUs (AMD EPYC).", "RPBE single point of the closed cell, in VASP, 2 runs (28 atoms): 401 to 587 s each on 32 vCPUs (AMD EPYC).", "RPBE single point of a slab, in VASP, 5 runs (28 atoms): 646 to 6,817 s each on 32 vCPUs (AMD EPYC, Intel Xeon).", "RPBE single point of a partly opened cut, in VASP, 2 runs (28 atoms): 745 to 758 s each on 32 vCPUs (AMD EPYC).", "r²SCAN+rVV10 single point of the closed cell, in VASP, 2 runs (28 atoms): 573 to 906 s each on 32 vCPUs (AMD EPYC).", "r²SCAN+rVV10 single point of a slab, in VASP, 4 runs (28 atoms): 882 to 5,535 s each on 32 vCPUs (AMD EPYC, Intel Xeon).", "r²SCAN+rVV10 single point of a partly opened cut, in VASP, 2 runs (28 atoms): 1,178 to 1,796 s each on 32 vCPUs (AMD EPYC).", "r²SCAN relaxation of the crystal with its guest, in VASP (28 atoms): 1,146 s on 32 vCPUs (AMD EPYC)."]}